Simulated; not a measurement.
{"formula": "Sr6Ga2RuO12", "space_group": "C2/m", "property": "magnetic ordering temperature, exchange couplings and magnons", "method": {"name": "r²SCAN fit to collinear orders' energies, with a classical Monte Carlo", "program": "The DFT code and UppASD 6.0.2", "known_error": "On insulators in our tests, it came within a quarter of the measured ordering temperature for 8 of 17, and was mostly too high."}, "notes": ["These values belong to the calculated collinear order, which may well not be the real one, and another order would have others.", "The couplings are from the energies of collinear orders, with the relaxed crystal held. 10 runs were made, in cells of up to 42 atoms. The k-meshes have 36 to 48 points. The order's distortion, which is averaged out of the structure, is left out of these runs too. It lowers the calculated order, so the model can understate that order's stability and its ordering temperature.", "They are fitted to E = −Σ J e·e over pairs of unit vectors, so a positive J favours parallel spins. There are 5 couplings, out to 8.8 Å, which take in those of longer bonds. They have as many terms as there are energies, so nothing tests the fit.", "The model leaves out anisotropy, which can hold a collinear order against a small gain.", "The Curie–Weiss temperature is much rougher than an ordering temperature, and can have the wrong sign where couplings compete.", "A coupling's neighbours are the number of such pairs that an atom of its first site has, on average.", "With the same couplings, quantum spins S would have mean-field and Curie–Weiss temperatures (S + 1)/S times as large as these classical ones.", "The remaining notes are on the crystal's structure and ground state.", "r²SCAN can choose the wrong magnetic order, or give one to a crystal that really has none."], "caution": "The crystal's structure or ground state is in some doubt; see the notes after the results.", "structure": {"cell": {"a": 16.57, "b": 5.521, "c": 6.813, "beta": 113.8}, "sites": [["Sr", "4i", 0.1244, 0, 0.7182], ["Sr", "4i", 0.2196, 0, 0.2877], ["Sr", "4i", 0.4522, 0, 0.7078], ["Ga", "4i", 0.3301, 0, 0.999], ["Ru", "2a", 0, 0, 0], ["O", "4e", 0.25, 0.25, 0], ["O", "4i", 0.0522, 0, 0.3137], ["O", "4i", 0.2855, 0, 0.6819], ["O", "4i", 0.3907, 0, 0.3169], ["O", "8j", 0.0808, 0.2445, 0.9995]], "relaxed_in": "r²SCAN", "starting_structure": "a guess, made by putting other elements into another crystal's structure, and relaxing or resizing it with learned potentials"}, "values": {"neel_temperature_K": null, "mean_field_temperature_K": 55, "curie_weiss_temperature_K": 3.2, "model_keeps_the_order": false, "magnon_bandwidth_meV": null, "mean_spins_with_what_they_induce_μB": {"Ru": 2.0}, "chief_couplings": [{"pair": "Ru–Ru", "distance_Å": 5.52, "neighbours": 2, "spins": "opposed", "J_meV": -6.04}, {"pair": "Ru–Ru", "distance_Å": 6.81, "neighbours": 2, "spins": "opposed", "J_meV": 0.07}, {"pair": "Ru–Ru", "distance_Å": 8.73, "neighbours": 4, "spins": "half opposed", "J_meV": 1.73}, {"pair": "Ru–Ru", "distance_Å": 8.78, "neighbours": 4, "spins": "half opposed", "J_meV": 0.91}, {"pair": "Ru–Ru", "distance_Å": 8.78, "neighbours": 4, "spins": "parallel", "J_meV": 0.55}]}, "ground_state": {"method": "r²SCAN", "program": "dft", "energy_above_hull_meV_per_atom": 17, "magnetic_order": "antiferromagnetic"}, "notes_on_the_results": {"notes": ["All of one atom's couplings add up to: Ru +14.1 meV. In such a sum each counts as positive where it favours this order. In the model, parallel spins lie 6.7 meV per spin above this order, with the structure held.", "Cooling periodic samples in UppASD finds nothing that counts as another order, but minimising the model's energy in our own scripts finds a coplanar state, such as a spiral, 0.05 meV per spin below this order. That gain is 0.7% of that state's energy. In that state the Ru–Ru pairs at 8.73 Å that are opposed in this order have a mean cosine of +0.06, and the Ru–Ru pairs at 8.73 Å that are parallel in this order have a mean cosine of +0.06.", "In a classical Monte Carlo (UppASD) a sample that wasn't shaped for the lower state orders at 25 K, against 55 K in mean field. Since that state isn't the collinear order that was calculated, only the mean-field figure, which is nearly the same for both, is given as a value. In one direction the order has next to no stiffness, so the Monte Carlo's figure depends much on the shape of the sample that was simulated, and isn't given as a value.", "The remaining notes are on the crystal's structure and ground state.", "In its magnetic order, a distortion strains the crystal by up to 0.7% and shifts atoms by up to 0.04 Å, which is averaged out in the structure that is given.", "Without a U, the gap in r²SCAN of a compound with moments on an open d shell can be several times too narrow.", "The ground state leaves out spin–orbit coupling, which is strong on Ru, and can change or remove the moments, and with them the order and any gap."]}, "run_times": {"this_property": ["r²SCAN single point, 10 runs (42 atoms, spin-polarised): from 21 s (36 k-points) to 50 s (48 k-points) on 16 vCPUs (AMD EPYC), summing to 5.8 min.", "UppASD, classical Heisenberg Monte Carlo temperature scan with the model's ground state (2 spins and 16 couplings per cell, supercells of some thousands of spins): 30 s on 16 vCPUs (AMD EPYC).", "Together these used 1.7 vCPU-hours."]}}